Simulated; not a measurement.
{"series": "Pairs of Be on a site of Si with a defect on a site of C in 4H-SiC, at the charge -1", "what_changes": "the partner", "about": "These values are gathered from the members' own records, and the series may have further members that aren't given here. A pair of members is compared in the methods that have both. The methods disagree on it if two put it in opposite orders, each by more than any stated margin, and it's otherwise too close to tell if one is within that margin. Signs are counted likewise. A percentage is null where the mean size is within the margin. Agreement between methods doesn't show that they're right.", "quantities": [{"quantity": "the relaxation volume with the Fermi level tied to the valence band's edge, in Å³", "methods_and_checks": ["Plane-wave PAW DFT, from supercells' stresses, with each method on its own lattice. Against measurements, and as a share of their mean size, HSE06 missed the volumes of 12 dopants in Si, Ge, GaAs and diamond by 20% on average, the pressure shifts of 16 levels in Si, Ge, GaAs and InP by 19%, and the traceless dipoles of 6 defects in Si and diamond by 26%, with every clear sign right. Most of those levels' shifts are largely the band's own. No other host was checked, and so no oxide or nitride."], "members": [{"member": "B on a site of C", "HSE06": 4.2, "DD-r²SCAN": 4.4, "r²SCAN": 4.1}, {"member": "Cl on a site of C", "HSE06": 9.2, "DD-r²SCAN": 9.4, "r²SCAN": 9.3}, {"member": "F on a site of C", "HSE06": 2.2, "DD-r²SCAN": 2.3, "r²SCAN": 2.4}, {"member": "N on a site of C", "HSE06": -3.8, "DD-r²SCAN": -3.6, "r²SCAN": -3.7}, {"member": "P on a site of C", "HSE06": 9.2, "DD-r²SCAN": 9.4, "r²SCAN": 9.4, "HSEsol": 8.9}], "agreement": {"margin": 0.7, "all methods": {"on_each_member's_sign": {"agree": 5, "disagree": 0}, "on_each_pair's_order": {"agree": 9, "disagree": 0, "too_close_to_tell": 1}}, "DD-r²SCAN against HSE06": {"on_each_member's_sign": {"agree": 5, "disagree": 0}, "on_each_pair's_order": {"agree": 9, "disagree": 0, "too_close_to_tell": 1}, "mean_difference": 0.18, "mean_absolute_difference_as_percent_of_the_mean_size": 3.1, "mean_absolute_difference_in_changes_between_members_as_percent_of_their_mean_size": 0.6}, "r²SCAN against HSE06": {"on_each_member's_sign": {"agree": 5, "disagree": 0}, "on_each_pair's_order": {"agree": 9, "disagree": 0, "too_close_to_tell": 1}, "mean_difference": 0.1, "mean_absolute_difference_as_percent_of_the_mean_size": 2.4, "mean_absolute_difference_in_changes_between_members_as_percent_of_their_mean_size": 2.1}}}]}